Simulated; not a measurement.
{"formula": "Sc4SiSe3", "space_group": "P2/c", "property": "orbital make-up of the electronic states", "method": {"name": "r²SCAN, with Löwdin's projections of the states", "program": "our DFT code", "known_error": "In our tests on 61 crystals, our DFT code and VASP agreed within 0.05 eV on a centre and 1 point on a share nine times in ten, but another choice of orbitals often changes a share by 10 to 60% of itself, and typically moves a centre by 0.1 eV, or by 0.3 for an early metal's d and 0.7 for a metal's p."}, "notes": ["Our DFT code projects the states on free atoms' orbitals, made orthogonal by Löwdin's method, and our own script averages over energy, so counts and shares are approximate.", "A shell's centre is the mean energy of the middle 80% of its filled states, over all its element's atoms, and its marks are the means around their 10% and 90% points. Its count includes its share of the bonds, so a formally empty shell has one too.", "Energies are from the Fermi level, and states are counted down to −17 eV. A shell may have gaps between its marks, so its centre is a mean and needn't be a level. Weight in a distant band can pull a mark far out, and the centre too.", "Densities of states are of both spins, and are converged to about 5%, except beside narrow peaks and in dips. Those at the Fermi level are averaged over about 0.1 eV, so beside a steep edge they take in its tail.", "The rest of the states lies in shells that aren't named, such as most elements' outer s, or in no orbital, as between the atoms. Most metals' empty p shells aren't projected on, so their neighbours' counts and shares take in part of that weight.", "The d shell of Sc is wide enough to take in part of the neighbours' states, so its weight in the filled states and at the Fermi level can be too high.", "These states are calculated without spin–orbit coupling, which would split Se 4p."], "caution": "The crystal's structure or ground state is in some doubt; see the notes after the results.", "values": {"filled_shells": {"Sc 3d": {"electrons_per_atom": 1.9, "centre_eV": -3.08, "lower_mark_eV": null, "upper_mark_eV": -0.3}, "Si 3p": {"electrons_per_atom": 3.4, "centre_eV": -2.33, "lower_mark_eV": -4.5, "upper_mark_eV": -1.6}, "Se 4p": {"electrons_per_atom": 4.8, "centre_eV": -4.87, "lower_mark_eV": -6.2, "upper_mark_eV": -3.6}}, "states_at_the_fermi_level_per_eV_per_atom": 0.39, "mean_states_per_eV_per_atom_in_ranges_from_the_fermi_level": {"−1.5 to 0 eV": 0.18, "−0.3 to 0 eV": 0.36, "0 to 0.3 eV": 0.44, "0 to 1.5 eV": 0.89}, "shares_at_the_fermi_level_percent": {"Sc 3d": 87, "Se 4p": 5, "Si 3p": 2, "the rest": 6}, "states_at_the_fermi_level_per_eV_per_atom_of_its_element": {"Sc 3d": 0.68, "Si 3p": 0.066, "Se 4p": 0.051}}, "structure": {"cell": {"a": 6.739, "b": 7.744, "c": 6.672, "beta": 109.33}, "sites": [["Sc", "4g", 0.2356, 0.1183, 0.0018], ["Sc", "4g", 0.239, 0.3598, 0.4861], ["Si", "2e", 0, 0.1218, 0.25], ["Se", "2e", 0, 0.6213, 0.25], ["Se", "2f", 0.5, 0.3799, 0.25], ["Se", "2f", 0.5, 0.8732, 0.25]], "relaxed_in": "r²SCAN", "starting_structure": "a guess, made by putting other elements into another crystal's structure, and relaxing or resizing it with learned potentials"}, "ground_state": {"method": "r²SCAN", "program": "our DFT code", "energy_above_hull_meV_per_atom": 0, "magnetic_order": "none"}, "notes_on_the_results": {"notes": ["Part of Sc 3d lies far down, among the s bands, which pull its lower mark down to −7.9 eV, so that isn't given as a value.", "Within 1.5 eV of the Fermi level the density of states, per eV and atom and averaged over about 0.1 eV, is highest (1.55) at the upper end of that range. Within 1.5 eV of the Fermi level it is lowest (0.051) at −1.25 eV.", "The remaining notes are on the crystal's structure and ground state.", "Learned potentials relaxed some other structures of this formula and put them higher, and DFT didn't calculate them, so one may still be lower."]}, "run_times": {"this_property": ["Our DFT code, r²SCAN single point with density of states (16 atoms, 180 k-points, 1,089-point k-mesh for the density of states): 77 s on 16 vCPUs (AMD EPYC)."]}}